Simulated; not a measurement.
{"material": "amorphous La₃₆Si₃₆Mg₂₂Ti₆ oxynitride with 23% N", "family": "silicate, aluminate and oxynitride glasses", "design": {"Al": 0, "Mg": 22, "Sr": 0, "La": 36, "Y": 0, "Sc": 0, "Ta": 0, "Ti": 6, "nitrogen": 23}, "nominal_atomic_percent": {"La": 14.79, "Si": 14.79, "Mg": 9.04, "Ti": 2.46, "O": 45.38, "N": 13.55}, "method": "One small cell of this glass, which a learned potential quenched from the melt. r²SCAN in the DFT code relaxed the atoms without spin, in a cell whose volume the potential had set, and HSE06 was run on the result. A gap lies between a cell's highest filled and lowest empty levels at Γ, so tail and defect states count. The formation energy is from the elements' crystals and O₂ and N₂ molecules, with no correction. The quench is many orders of magnitude faster than any real melt's, and the glass has no hydrogen or pores, so a deposited film may be denser or lighter. This composition may crystallise, unmix or lose nitrogen when it is really melted.", "check_against_measurements": "None of these values has been checked against measurements.", "atoms_in_the_cell": {"La": 12, "Mg": 7, "N": 10, "O": 36, "Si": 11, "Ti": 2}, "shows_crystalline_order": false, "formation_energy_ev_per_atom": -2.838, "r2scan_gap_ev": 3.428, "hse06_gap_ev": 4.341, "relaxation": {"converged": true, "steps": 7, "energy_change_ev": -0.135, "largest_force_left_ev_per_angstrom": 0.046}, "structure_from_the_learned_potential": {"cubic_cell_side_angstrom": 10.284, "positions_angstrom": {"La": [[0.004, 9.869, 2.769], [6.18, 2.648, 3.898], [0.14, 5.893, 7.12], [2.544, 7.555, 3.733], [0.369, 2.462, 9.742], [9.766, 5.248, 2.739], [3.403, 7.703, 7.529], [6.889, 7.466, 8.188], [5.051, 3.712, 10.16], [3.596, 0.128, 0.963], [9.642, 2.584, 5.653], [2.61, 1.075, 5.102]], "Mg": [[0.029, 9.302, 5.964], [7.559, 7.867, 4.592], [9.923, 8.582, 9.224], [7.476, 3.16, 7.86], [4.94, 0.994, 8.121], [6.888, 0.346, 10.279], [1.486, 6.762, 0.247]], "N": [[3.357, 5.463, 0.466], [6.897, 4.811, 9.074], [2.177, 4.976, 3.071], [7.425, 1.184, 1.917], [7.004, 4.024, 5.903], [7.93, 8.747, 2.74], [4.173, 3.78, 4.975], [7.305, 5.958, 3.818], [5.792, 0.157, 3.881], [7.869, 6.249, 1.204]], "O": [[9.042, 9.394, 7.512], [6.429, 8.713, 5.931], [10.135, 1.617, 1.637], [8.148, 6.653, 6.234], [1.713, 9.519, 6.89], [0.181, 0.622, 4.872], [6.563, 10.024, 8.339], [4.652, 0.582, 6.218], [8.386, 1.383, 9.053], [0.41, 8.035, 4.488], [5.277, 6.743, 1.975], [9.083, 6.645, 8.94], [7.818, 1.405, 6.587], [10.126, 7.707, 1.328], [2.289, 5.807, 5.627], [5.174, 1.46, 10.086], [8.719, 3.535, 0.812], [1.558, 3.224, 5.065], [8.686, 3.042, 3.383], [4.809, 7.458, 9.591], [5.176, 2.995, 7.795], [3.387, 10.101, 8.749], [2.649, 2.906, 0.999], [0.837, 4.864, 0.758], [5.024, 6.092, 7.045], [1.617, 1.698, 7.73], [9.468, 4.891, 5.092], [2.986, 7.931, 1.226], [3.939, 8.658, 5.189], [9.503, 3.963, 8.214], [5.7, 9.574, 1.321], [8.172, 8.833, 10.279], [2.346, 10.111, 3.068], [1.388, 7.272, 8.633], [6.089, 4.227, 2.065], [0.891, 10.186, 9.52]], "Si": [[7.996, 0.352, 7.812], [7.853, 5.338, 5.282], [2.6, 4.448, 4.675], [1.871, 0.163, 8.23], [8.422, 7.884, 1.303], [8.665, 2.296, 1.906], [6.59, 5.774, 2.292], [2.353, 4.465, 1.433], [5.281, 9.656, 5.289], [6.723, 10.0, 2.53], [4.204, 6.911, 0.715]], "Ti": [[5.181, 4.339, 6.517], [8.44, 5.08, 9.838]]}}, "structure_relaxed_by_dft": {"cubic_cell_side_angstrom": 10.284, "positions_angstrom": {"La": [[0.027, 9.861, 2.767], [6.175, 2.663, 3.854], [0.101, 5.952, 7.077], [2.562, 7.577, 3.756], [0.373, 2.461, 9.747], [9.752, 5.239, 2.72], [3.396, 7.682, 7.556], [6.887, 7.456, 8.196], [5.038, 3.713, 10.138], [3.629, 0.117, 0.962], [9.639, 2.595, 5.63], [2.625, 1.074, 5.114]], "Mg": [[0.022, 9.315, 5.973], [7.534, 7.855, 4.558], [9.939, 8.596, 9.249], [7.439, 3.158, 7.828], [4.957, 0.973, 8.129], [6.912, 0.351, 0.006], [1.485, 6.742, 0.259]], "N": [[3.367, 5.455, 0.445], [6.93, 4.845, 9.045], [2.173, 4.997, 3.07], [7.412, 1.187, 1.937], [6.997, 4.016, 5.899], [7.931, 8.766, 2.741], [4.152, 3.749, 4.981], [7.281, 5.943, 3.8], [5.737, 0.174, 3.857], [7.867, 6.256, 1.199]], "O": [[9.064, 9.414, 7.532], [6.454, 8.742, 5.903], [10.124, 1.605, 1.608], [8.107, 6.653, 6.219], [1.703, 9.509, 6.911], [0.174, 0.62, 4.866], [6.576, 10.016, 8.346], [4.676, 0.594, 6.229], [8.397, 1.36, 9.089], [0.39, 8.016, 4.535], [5.249, 6.758, 1.995], [9.048, 6.674, 8.909], [7.849, 1.424, 6.627], [10.133, 7.699, 1.329], [2.288, 5.803, 5.649], [5.171, 1.454, 10.09], [8.701, 3.523, 0.792], [1.547, 3.238, 5.089], [8.7, 3.039, 3.36], [4.821, 7.466, 9.61], [5.235, 2.981, 7.792], [3.401, 10.079, 8.743], [2.712, 2.901, 1.029], [0.857, 4.83, 0.754], [4.985, 6.033, 7.07], [1.64, 1.688, 7.76], [9.446, 4.917, 5.081], [2.97, 7.925, 1.236], [3.945, 8.669, 5.222], [9.527, 3.989, 8.192], [5.719, 9.557, 1.3], [8.198, 8.851, 0.006], [2.34, 10.082, 3.089], [1.373, 7.279, 8.656], [6.062, 4.244, 2.025], [0.915, 10.182, 9.543]], "Si": [[8.003, 0.357, 7.837], [7.827, 5.336, 5.262], [2.592, 4.457, 4.676], [1.884, 0.154, 8.248], [8.421, 7.887, 1.306], [8.66, 2.284, 1.889], [6.567, 5.784, 2.269], [2.373, 4.46, 1.436], [5.284, 9.675, 5.293], [6.705, 10.001, 2.532], [4.191, 6.914, 0.722]], "Ti": [[5.173, 4.315, 6.496], [8.456, 5.076, 9.791]]}}, "run_times": ["a learned potential's quench at 7 K/ps in LAMMPS, 4 melts to a run, 4 runs (397 to 402 atoms): 3,661 to 4,724 s each on 4 vCPUs (AMD EPYC).", "a learned potential's quench of 6 small cells in LAMMPS (78 atoms): 261 s on 4 vCPUs (AMD EPYC).", "r²SCAN relaxation, 6 runs (78 atoms): 29 to 159 s each on 16 vCPUs (AMD EPYC, Intel Xeon).", "r²SCAN single point, 6 runs (78 atoms): 6 to 18 s each on 16 vCPUs (AMD EPYC, Intel Xeon).", "HSE06 single point, 6 runs (78 atoms): 14 to 42 s each on 16 vCPUs (AMD EPYC, Intel Xeon)."]}